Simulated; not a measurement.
{"material": "amorphous Ge₃₇Si₈Se₅₅", "family": "chalcogenide glasses", "design": {"Ge": 37, "As": 0, "Sb": 0, "Si": 8, "Ga": 0, "chalcogens": {"Se": 100}}, "nominal_atomic_percent": {"Ge": 37, "Si": 8, "Se": 55.0}, "method": "One small cell of this glass, which a learned potential quenched from the melt. r²SCAN-D3 in the DFT code relaxed the atoms without spin, in a cell whose volume the potential had set, and HSE06 was run on the result. A gap lies between a cell's highest filled and lowest empty levels at Γ. The gap without tail states leaves about four orbitals per hundred atoms out of each band. The formation energy is from the elements' crystals, with no correction. The quench is many orders of magnitude faster than any real melt's, and the glass has no hydrogen or pores, so a deposited film may be denser or lighter. This composition may crystallise or unmix when it is really melted. In tests r²SCAN-D3 lowered the potential's resting cells by 20 to 75 meV/atom, so the potential's structures are approximate.", "check_against_measurements": "None of these values has been checked against measurements.", "atoms_in_the_cell": {"Ge": 30, "Se": 45, "Si": 7}, "shows_crystalline_order": false, "formation_energy_ev_per_atom": -0.196, "r2scan_gap_ev": 0.691, "r2scan_gap_without_tail_states_ev": 1.692, "hse06_gap_ev": 1.0, "hse06_gap_without_tail_states_ev": 2.112, "relaxation": {"converged": true, "steps": 9, "energy_change_ev": -1.758, "largest_force_left_ev_per_angstrom": 0.055}, "structure_from_the_learned_potential": {"cubic_cell_side_angstrom": 13.176, "positions_angstrom": {"Ge": [[5.337, 8.505, 5.526], [6.343, 2.916, 1.247], [12.762, 11.4, 8.075], [9.794, 5.355, 6.562], [7.492, 5.11, 4.202], [1.636, 10.889, 0.492], [1.577, 12.065, 11.192], [6.086, 8.512, 11.458], [3.774, 8.921, 8.781], [12.073, 3.534, 5.404], [4.853, 1.539, 9.68], [8.379, 6.373, 12.156], [2.86, 13.057, 9.055], [1.218, 2.452, 12.797], [6.612, 1.695, 4.513], [8.404, 0.723, 11.129], [7.7, 2.888, 12.186], [2.745, 7.918, 11.988], [1.293, 10.281, 6.507], [3.242, 11.761, 6.871], [8.384, 12.865, 0.331], [7.691, 12.567, 3.84], [4.34, 4.15, 12.461], [6.557, 6.899, 7.415], [9.752, 7.253, 10.17], [0.512, 9.483, 4.179], [10.361, 0.999, 6.533], [6.325, 4.703, 6.314], [2.316, 5.446, 11.272], [12.543, 1.556, 9.517]], "Se": [[6.137, 4.019, 10.725], [6.287, 0.475, 1.272], [1.742, 4.927, 8.975], [3.438, 1.86, 11.978], [8.906, 7.423, 7.862], [12.169, 7.075, 10.178], [9.897, 7.595, 0.495], [6.255, 12.965, 10.617], [12.115, 12.879, 5.338], [1.25, 1.384, 8.103], [5.849, 6.131, 2.792], [6.273, 10.108, 3.83], [3.981, 5.15, 5.913], [0.374, 11.61, 2.658], [0.031, 10.483, 10.277], [5.102, 6.978, 9.404], [10.902, 13.095, 8.829], [8.232, 3.072, 3.14], [9.97, 0.141, 2.325], [11.99, 4.294, 3.043], [3.022, 8.905, 4.018], [11.314, 10.978, 13.1], [0.393, 4.631, 12.476], [4.514, 2.57, 3.362], [12.317, 5.963, 6.599], [1.782, 8.255, 7.703], [8.706, 12.126, 6.148], [3.738, 10.021, 10.91], [3.656, 12.702, 4.674], [1.343, 1.772, 1.882], [9.558, 4.268, 12.563], [11.246, 3.555, 9.206], [7.638, 10.532, 0.491], [5.176, 10.339, 7.375], [10.387, 9.826, 3.583], [3.941, 11.249, 1.202], [4.772, 7.387, 0.012], [1.303, 3.093, 5.244], [6.657, 2.407, 6.843], [11.244, 9.71, 7.165], [1.152, 8.53, 0.47], [12.846, 0.856, 11.815], [9.354, 9.62, 10.48], [9.308, 6.557, 4.452], [2.354, 5.435, 2.485]], "Si": [[11.248, 11.4, 2.149], [9.501, 9.614, 12.743], [12.657, 5.309, 8.81], [10.683, 11.112, 5.486], [0.983, 3.684, 3.092], [4.2, 4.822, 3.68], [4.121, 10.824, 3.435]]}}, "structure_relaxed_by_dft": {"cubic_cell_side_angstrom": 13.176, "positions_angstrom": {"Ge": [[4.831, 8.517, 5.342], [6.514, 2.792, 1.366], [12.687, 11.135, 8.213], [9.858, 5.093, 6.746], [7.541, 5.1, 4.325], [1.323, 11.113, 0.532], [1.787, 11.949, 11.033], [6.055, 8.539, 11.474], [3.733, 8.811, 8.628], [12.111, 3.472, 5.125], [4.814, 1.698, 9.54], [8.395, 6.439, 12.512], [2.965, 13.163, 8.979], [1.424, 2.447, 12.642], [6.637, 1.547, 4.481], [8.436, 0.855, 11.026], [7.815, 3.019, 12.182], [2.664, 7.858, 12.166], [1.191, 10.502, 6.469], [3.186, 11.874, 6.829], [8.387, 12.878, 0.195], [7.617, 12.422, 3.563], [4.559, 4.38, 12.542], [6.687, 6.984, 7.29], [9.758, 7.111, 10.461], [0.211, 9.426, 4.335], [10.045, 0.98, 6.837], [6.345, 4.626, 6.439], [2.495, 5.463, 11.267], [12.705, 1.494, 9.439]], "Se": [[6.368, 4.328, 10.845], [6.337, 0.359, 1.317], [1.864, 5.082, 8.945], [3.661, 1.977, 11.973], [9.021, 7.093, 8.116], [12.177, 7.015, 10.176], [10.072, 7.649, 0.701], [6.303, 13.085, 10.41], [11.756, 13.061, 5.37], [1.345, 1.544, 8.009], [6.045, 6.132, 2.803], [6.031, 9.967, 3.687], [4.035, 5.045, 5.828], [0.2, 11.594, 2.968], [0.078, 10.354, 10.369], [5.113, 6.931, 9.216], [11.098, 12.926, 8.949], [8.272, 3.045, 3.251], [9.918, 0.263, 2.183], [12.168, 4.543, 2.89], [2.722, 9.006, 3.822], [11.353, 11.016, 0.052], [0.567, 4.627, 12.462], [4.705, 2.552, 3.161], [12.316, 5.781, 6.645], [1.712, 8.374, 7.532], [8.431, 12.219, 6.313], [3.633, 9.763, 10.826], [3.56, 12.717, 4.573], [1.334, 1.704, 1.694], [9.582, 4.337, 12.949], [11.404, 3.468, 9.456], [7.678, 10.573, 0.481], [5.053, 10.332, 7.331], [10.106, 10.002, 3.679], [3.733, 11.419, 1.091], [4.771, 7.518, 0.081], [1.313, 2.823, 4.963], [6.551, 2.26, 6.758], [10.995, 9.723, 7.194], [0.974, 8.622, 0.385], [13.118, 0.782, 11.675], [9.488, 9.524, 10.612], [9.431, 6.422, 4.647], [2.554, 5.351, 2.323]], "Si": [[11.154, 11.487, 2.269], [9.603, 9.6, 12.874], [12.762, 5.258, 8.863], [10.396, 11.267, 5.628], [1.049, 3.646, 2.897], [4.343, 4.823, 3.605], [3.95, 10.851, 3.258]]}}, "run_times": ["a learned potential's quench at 0.5 K/ps in LAMMPS, 4 melts to a run, 4 runs (400 atoms): 4,541 to 6,387 s each on 4 vCPUs (AMD EPYC, Intel Xeon).", "a learned potential's quench of 6 small cells in LAMMPS (78 atoms): 339 s on 4 vCPUs (Intel Xeon).", "r²SCAN-D3 relaxation, 6 runs (78 to 82 atoms): 79 to 149 s each on 16 vCPUs (AMD EPYC).", "r²SCAN-D3 single point, 6 runs (78 to 82 atoms): 10 to 35 s each on 16 vCPUs (AMD EPYC, Intel Xeon).", "HSE06 single point, 6 runs (78 to 82 atoms): 24 to 70 s each on 16 vCPUs (AMD EPYC, Intel Xeon)."]}